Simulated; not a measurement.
{"formula": "CaIn2O4", "space_group": "Cmcm", "property": "elastic stiffness", "method": {"name": "r²SCAN, from the stresses under strains of about 1% with the atoms relaxed, at 0 K", "program": "dft", "known_error": "In our tests of r²SCAN on semiconductors and insulators without moments, the bulk modulus was typically 6% from the measured one (167 crystals), and the shear modulus 4%, mostly too high (57)."}, "notes": ["The constants are the independent ones, in Voigt's notation, with x along a and y in the plane of a and b.", "The first three moduli are a polycrystal's, as Hill's means of Reuss's and Voigt's bounds, and they give the sound speeds and the Debye temperature. The hydrostatic bulk modulus is a single crystal's, in the limit of zero pressure. The minimum conductivity is Cahill's estimate of what vibrations alone would carry in the same solid fully disordered, at high temperature, and isn't the crystal's.", "An elastically stable crystal can still have unstable vibrations.", "The remaining notes are on the crystal's structure and ground state.", "The gap of an oxide of Zn, Cd, In or tetravalent Sn in r²SCAN is often half the real one."], "caution": "The crystal's structure or ground state is in some doubt; see the notes after the results.", "structure": {"cell": {"a": 3.201, "b": 10.573, "c": 10.459}, "sites": [["Ca", "4c", 0, 0.1118, 0.25], ["In", "8f", 0, 0.3659, 0.0725], ["O", "4a", 0, 0, 0], ["O", "4c", 0, 0.4568, 0.25], ["O", "8f", 0, 0.2727, 0.6125]], "relaxed_in": "r²SCAN", "starting_structure": "a guess, made by putting other elements into another crystal's structure, and relaxing or resizing it with learned potentials"}, "values": {"bulk_modulus_GPa": 154, "shear_modulus_GPa": 70.7, "young_modulus_GPa": 184, "poisson_ratio": 0.3, "elastically_stable": true, "elastic_constants_GPa": {"C11": 292, "C12": 85.3, "C13": 82.2, "C22": 264, "C23": 122, "C33": 248, "C44": 79.7, "C55": 45.0, "C66": 70.7}, "density_g_per_cm3": 6.26, "hydrostatic_bulk_modulus_GPa": 153, "bulk_modulus_bounds_GPa": [153, 154], "shear_modulus_bounds_GPa": [68.0, 73.4], "universal_anisotropy_index": 0.39, "bulk_over_shear_modulus": 2.17, "young_moduli_along_x_y_z_GPa": [255, 197, 184], "linear_compressibilities_along_x_y_z_per_TPa": [2.19, 2.0, 2.33], "longitudinal_sound_speed_km_per_s": 6.29, "transverse_sound_speed_km_per_s": 3.36, "mean_sound_speed_km_per_s": 3.75, "debye_temperature_K": 480, "minimum_lattice_thermal_conductivity_W_per_m_K": 1.3}, "ground_state": {"method": "r²SCAN", "program": "dft", "energy_above_hull_meV_per_atom": 14, "magnetic_order": "none"}, "notes_on_the_results": {"notes": ["The remaining notes are on the crystal's structure and ground state.", "The crystal lies 14 meV per atom above another structure of this formula, one built by analogy with a form of SrIn₂O₄, in space group Pnma."]}, "run_times": {"this_property": ["r²SCAN relaxation in a fixed cell for the elastic constants, 6 runs (14 atoms, 96 k-points, 4 steps): 9 to 14 s each on 16 vCPUs (AMD EPYC), summing to 73 s."]}}